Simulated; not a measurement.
{"material": "amorphous Si₆₈Sc₂₃La₉ oxide", "family": "silicate, aluminate and oxynitride glasses", "design": {"Al": 0, "Mg": 0, "Sr": 0, "La": 9, "Y": 0, "Sc": 23, "Ta": 0, "Ti": 0, "nitrogen": 0}, "nominal_atomic_percent": {"Si": 23.94, "Sc": 8.1, "La": 3.17, "O": 64.79}, "method": "One small cell of this glass, which a learned potential quenched from the melt. r²SCAN in the DFT code relaxed the atoms without spin, in a cell whose volume the potential had set, and HSE06 was run on the result. A gap lies between a cell's highest filled and lowest empty levels at Γ, so tail and defect states count. The formation energy is from the elements' crystals and O₂ and N₂ molecules, with no correction. The quench is many orders of magnitude faster than any real melt's, and the glass has no hydrogen or pores, so a deposited film may be denser or lighter. This composition may crystallise or unmix when it is really melted.", "check_against_measurements": "None of these values has been checked against measurements.", "atoms_in_the_cell": {"La": 3, "O": 53, "Sc": 7, "Si": 19}, "shows_crystalline_order": false, "formation_energy_ev_per_atom": -3.185, "r2scan_gap_ev": 4.48, "hse06_gap_ev": 5.901, "relaxation": {"converged": true, "steps": 12, "energy_change_ev": -0.136, "largest_force_left_ev_per_angstrom": 0.037}, "structure_from_the_learned_potential": {"cubic_cell_side_angstrom": 10.558, "positions_angstrom": {"La": [[6.665, 6.263, 4.654], [9.864, 10.322, 5.635], [1.207, 6.753, 8.148]], "O": [[8.491, 3.932, 3.725], [8.941, 9.138, 0.295], [5.442, 8.125, 4.882], [3.868, 6.495, 1.889], [8.41, 10.236, 2.871], [6.382, 5.519, 8.867], [2.478, 8.739, 8.3], [2.52, 3.597, 5.654], [4.29, 10.41, 8.814], [8.566, 8.246, 4.564], [0.109, 2.611, 2.664], [4.995, 10.4, 6.3], [7.995, 1.317, 4.758], [2.528, 3.737, 10.408], [4.739, 2.194, 7.664], [0.193, 5.23, 3.28], [7.436, 7.933, 2.036], [2.326, 8.623, 2.283], [10.351, 3.244, 5.225], [7.227, 3.917, 0.712], [6.777, 1.952, 2.453], [8.914, 5.846, 5.707], [1.201, 0.752, 6.57], [7.558, 3.146, 8.489], [4.019, 5.308, 7.006], [10.052, 7.856, 6.775], [4.763, 2.77, 0.991], [1.596, 6.832, 0.458], [0.009, 0.551, 0.967], [3.896, 5.558, 4.389], [3.428, 9.83, 4.318], [8.804, 6.409, 0.402], [1.12, 0.255, 3.343], [9.07, 1.631, 7.092], [10.434, 4.245, 10.448], [2.974, 4.053, 2.398], [6.79, 0.579, 8.078], [3.735, 8.406, 0.044], [9.326, 5.948, 8.381], [5.58, 4.538, 2.705], [4.951, 7.815, 8.3], [7.344, 7.357, 7.265], [8.713, 1.032, 9.746], [0.133, 9.936, 9.118], [1.014, 8.684, 4.665], [1.222, 4.417, 8.167], [1.683, 6.143, 5.841], [2.322, 1.68, 1.491], [6.884, 7.867, 9.921], [9.983, 7.727, 2.579], [1.099, 2.085, 8.959], [5.9, 10.496, 3.811], [6.576, 4.243, 5.939]], "Sc": [[8.241, 3.159, 5.606], [8.268, 4.643, 9.779], [10.537, 6.931, 4.7], [5.503, 4.065, 7.589], [1.102, 2.808, 6.721], [10.534, 6.046, 1.375], [1.725, 0.213, 8.368]], "Si": [[7.243, 0.744, 3.444], [1.114, 3.597, 9.582], [2.023, 9.451, 3.656], [8.052, 1.594, 8.366], [8.018, 7.828, 0.487], [8.635, 8.59, 2.985], [8.874, 6.747, 7.07], [6.369, 7.105, 8.586], [2.868, 7.584, 1.163], [10.098, 3.768, 3.672], [3.171, 3.014, 1.151], [2.998, 5.132, 5.751], [3.921, 8.81, 9.034], [5.214, 0.671, 7.665], [4.047, 5.173, 2.827], [0.856, 1.292, 2.103], [9.736, 10.446, 10.296], [4.963, 9.646, 4.847], [6.17, 3.28, 1.711]]}}, "structure_relaxed_by_dft": {"cubic_cell_side_angstrom": 10.558, "positions_angstrom": {"La": [[6.616, 6.226, 4.694], [9.79, 10.244, 5.928], [1.173, 6.755, 8.147]], "O": [[8.475, 3.866, 3.719], [9.014, 9.132, 0.236], [5.411, 8.077, 4.924], [3.909, 6.483, 1.878], [8.41, 10.256, 2.823], [6.365, 5.525, 8.919], [2.439, 8.77, 8.432], [2.503, 3.62, 5.63], [4.309, 10.416, 8.833], [8.556, 8.281, 4.544], [0.102, 2.58, 2.618], [5.025, 10.362, 6.313], [7.96, 1.214, 4.829], [2.617, 3.793, 10.335], [4.75, 2.175, 7.642], [0.153, 5.202, 3.252], [7.477, 7.963, 1.996], [2.322, 8.544, 2.36], [10.341, 3.215, 5.202], [7.275, 3.913, 0.791], [6.751, 1.949, 2.53], [8.909, 5.885, 5.642], [1.203, 0.747, 6.607], [7.456, 3.152, 8.578], [4.037, 5.309, 6.966], [9.991, 7.853, 6.821], [4.803, 2.794, 0.971], [1.636, 6.843, 0.463], [0.095, 0.526, 0.854], [3.856, 5.568, 4.365], [3.413, 9.797, 4.37], [8.846, 6.43, 0.367], [1.212, 0.266, 3.24], [9.057, 1.715, 7.172], [10.525, 4.299, 10.45], [2.972, 4.059, 2.35], [6.818, 0.571, 8.05], [3.768, 8.448, 0.111], [9.286, 5.844, 8.318], [5.572, 4.527, 2.739], [4.921, 7.811, 8.346], [7.302, 7.302, 7.248], [8.661, 1.081, 9.801], [10.55, 10.032, 8.911], [0.942, 8.766, 4.692], [1.258, 4.425, 8.125], [1.671, 6.17, 5.851], [2.33, 1.725, 1.37], [6.931, 7.911, 9.879], [9.991, 7.725, 2.583], [1.149, 2.11, 8.971], [5.913, 10.41, 3.811], [6.61, 4.227, 5.992]], "Sc": [[8.229, 3.089, 5.582], [8.225, 4.649, 9.796], [10.502, 6.966, 4.648], [5.505, 4.04, 7.611], [1.109, 2.823, 6.688], [0.013, 6.025, 1.348], [1.719, 0.254, 8.4]], "Si": [[7.237, 0.707, 3.469], [1.178, 3.635, 9.551], [2.007, 9.454, 3.678], [8.008, 1.638, 8.419], [8.059, 7.847, 0.46], [8.646, 8.623, 2.969], [8.834, 6.7, 7.046], [6.352, 7.102, 8.601], [2.899, 7.584, 1.195], [10.085, 3.723, 3.651], [3.208, 3.051, 1.091], [2.984, 5.153, 5.742], [3.914, 8.834, 9.09], [5.232, 0.656, 7.667], [4.04, 5.164, 2.817], [0.898, 1.294, 2.028], [9.719, 10.483, 10.227], [4.956, 9.607, 4.865], [6.19, 3.272, 1.754]]}}, "run_times": ["a learned potential's quench at 7 K/ps in LAMMPS, 4 melts to a run, 4 runs (398 to 403 atoms): 4,581 to 5,347 s each on 4 vCPUs (AMD EPYC).", "a learned potential's quench of 6 small cells in LAMMPS (82 atoms): 272 s on 4 vCPUs (AMD EPYC).", "r²SCAN relaxation, 6 runs (77 to 82 atoms): 28 to 110 s each on 16 vCPUs (AMD EPYC, Intel Xeon).", "r²SCAN single point, 6 runs (77 to 82 atoms): 5 to 13 s each on 16 vCPUs (AMD EPYC, Intel Xeon).", "HSE06 single point, 6 runs (77 to 82 atoms): 12 to 30 s each on 16 vCPUs (AMD EPYC, Intel Xeon)."]}